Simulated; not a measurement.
{"series": "Selective deposition: MoO₂Cl₂ [dichlorodioxomolybdenum] on a layer of each inhibitor on dried amorphous SiO₂, with strained, exposed Si and 1.4 free OH per nm²", "what_changes": "the inhibitor", "about": "These values are gathered from the members' own records, and the series may have further members that aren't given here. A pair of members is compared in the methods that have both. The methods disagree on it if two put it in opposite orders, each by more than any stated margin, and it's otherwise too close to tell if one is within that margin. Signs are counted likewise. A percentage is null where the mean size is within the margin. Agreement between methods doesn't show that they're right.", "quantities": [{"quantity": "the whole precursor's adsorption energy on the full layer, in eV", "methods_and_checks": ["Plane-wave PAW DFT on slabs in the DFT code. Learned potentials proposed the structures, r²SCAN+rVV10 converged them, and any other method is a single point on those. Energies have no zero-point terms. Each member has the fastest of its searched reactions, by transition-state theory at 250 °C and 10 Pa, so the sort can change along the series. A product can fall back until its by-product leaves, or until a further step uses it up, which is assumed to take a second. An H atom that splits off an arriving molecule on a metal is assumed not to return. The layer is one packing in a small periodic cell, on an ideal slab, and a missing molecule repeats in every cell. A real layer has a range of gaps, and boundaries and dirt, and can spread aside to make room. A co-reactant can also change it, as by hydrolysing a silane's remaining ligands. So these numbers don't say whether a real film grows. No barrier in a layer has been checked against a measurement. Forty cases on layers were searched again, from another seed and with twice the effort. In r²SCAN+rVV10, 76 bound states moved by 0.06 eV on average (5% of the binding), and three were lower by 0.2 to 0.9 eV. 126 reactions' tops moved by 0.15 eV (13% of their mean distance from the gas's level): 12 were lower by 0.2 to 1.3 eV, and 14 higher by 0.2 to 1.0. So the fastest rate at 250 °C moved over a hundredfold on 17 of 75 faces. Both searches share their potentials and their rules for sites, and can miss the same path. These are calculated steps on ideal slabs, and no forecast of whether or where a film grows, even where the methods agree. A rule that we built on such steps called 22 of 50 published cases of selective deposition rightly (44%), where always saying “no selectivity” gets 25."], "members": [{"member": "BuSH [butanethiol]", "r²SCAN+rVV10": -0.74, "rev-vdW-DF2": -0.53, "optB88-vdW": -0.74, "HSE06-D3(BJ)": -0.81, "ωB97M-V": -0.74}, {"member": "SiMe₃(NMe₂) [(dimethylamino)trimethylsilane]", "r²SCAN+rVV10": -0.87, "rev-vdW-DF2": -0.75, "optB88-vdW": -1.0, "HSE06-D3(BJ)": -1.02}, {"member": "aniline", "r²SCAN+rVV10": -0.79, "rev-vdW-DF2": -0.58, "optB88-vdW": -0.78, "HSE06-D3(BJ)": -0.82}], "agreement": {"margin": 0.1, "all methods": {"on_each_member's_sign": {"agree": 3, "disagree": 0}, "on_each_pair's_order": {"agree": 1, "disagree": 0, "too_close_to_tell": 2}}, "rev-vdW-DF2 against r²SCAN+rVV10": {"on_each_member's_sign": {"agree": 3, "disagree": 0}, "on_each_pair's_order": {"agree": 1, "disagree": 0, "too_close_to_tell": 2}, "mean_difference": 0.18, "mean_absolute_difference_as_percent_of_the_mean_size": 22.5, "mean_absolute_difference_in_changes_between_members_as_percent_of_their_mean_size": null}, "optB88-vdW against r²SCAN+rVV10": {"on_each_member's_sign": {"agree": 3, "disagree": 0}, "on_each_pair's_order": {"agree": 1, "disagree": 0, "too_close_to_tell": 2}, "mean_difference": -0.04, "mean_absolute_difference_as_percent_of_the_mean_size": 5.8, "mean_absolute_difference_in_changes_between_members_as_percent_of_their_mean_size": null}, "HSE06-D3(BJ) against r²SCAN+rVV10": {"on_each_member's_sign": {"agree": 3, "disagree": 0}, "on_each_pair's_order": {"agree": 1, "disagree": 0, "too_close_to_tell": 2}, "mean_difference": -0.0833, "mean_absolute_difference_as_percent_of_the_mean_size": 10.4, "mean_absolute_difference_in_changes_between_members_as_percent_of_their_mean_size": null}}}, {"quantity": "the energy of the fastest reaction's top on the full layer, from the reactants, in eV", "methods_and_checks": ["Plane-wave PAW DFT on slabs in the DFT code. Learned potentials proposed the structures, r²SCAN+rVV10 converged them, and any other method is a single point on those. Energies have no zero-point terms. Each member has the fastest of its searched reactions, by transition-state theory at 250 °C and 10 Pa, so the sort can change along the series. A product can fall back until its by-product leaves, or until a further step uses it up, which is assumed to take a second. An H atom that splits off an arriving molecule on a metal is assumed not to return. The layer is one packing in a small periodic cell, on an ideal slab, and a missing molecule repeats in every cell. A real layer has a range of gaps, and boundaries and dirt, and can spread aside to make room. A co-reactant can also change it, as by hydrolysing a silane's remaining ligands. So these numbers don't say whether a real film grows. No barrier in a layer has been checked against a measurement. Forty cases on layers were searched again, from another seed and with twice the effort. In r²SCAN+rVV10, 76 bound states moved by 0.06 eV on average (5% of the binding), and three were lower by 0.2 to 0.9 eV. 126 reactions' tops moved by 0.15 eV (13% of their mean distance from the gas's level): 12 were lower by 0.2 to 1.3 eV, and 14 higher by 0.2 to 1.0. So the fastest rate at 250 °C moved over a hundredfold on 17 of 75 faces. Both searches share their potentials and their rules for sites, and can miss the same path. These are calculated steps on ideal slabs, and no forecast of whether or where a film grows, even where the methods agree. A rule that we built on such steps called 22 of 50 published cases of selective deposition rightly (44%), where always saying “no selectivity” gets 25."], "members": [{"member": "BuSH [butanethiol]", "note": "MoO₂Cl₂ → MoO₂Cl₂*, with new covalent bonds.", "r²SCAN+rVV10": -0.58, "rev-vdW-DF2": -0.41, "optB88-vdW": -0.58, "HSE06-D3(BJ)": -0.61, "ωB97M-V": -0.49}, {"member": "SiMe₃(NMe₂) [(dimethylamino)trimethylsilane]", "note": "MoO₂Cl₂ → MoO₂Cl₂*, with new covalent bonds.", "r²SCAN+rVV10": -0.14, "rev-vdW-DF2": 0.05, "optB88-vdW": -0.12, "HSE06-D3(BJ)": -0.13}, {"member": "aniline", "note": "MoO₂Cl₂ → MoO₂Cl₂*, with new covalent bonds.", "r²SCAN+rVV10": -0.03, "rev-vdW-DF2": 0.08, "optB88-vdW": -0.13, "HSE06-D3(BJ)": 0.02}], "agreement": {"margin": 0.1, "all methods": {"on_each_member's_sign": {"agree": 1, "disagree": 0, "too_close_to_tell": 2}, "on_each_pair's_order": {"agree": 2, "disagree": 0, "too_close_to_tell": 1}}, "rev-vdW-DF2 against r²SCAN+rVV10": {"on_each_member's_sign": {"agree": 1, "disagree": 0, "too_close_to_tell": 2}, "on_each_pair's_order": {"agree": 2, "disagree": 0, "too_close_to_tell": 1}, "mean_difference": 0.157, "mean_absolute_difference_as_percent_of_the_mean_size": 62.7, "mean_absolute_difference_in_changes_between_members_as_percent_of_their_mean_size": 14.5}, "optB88-vdW against r²SCAN+rVV10": {"on_each_member's_sign": {"agree": 2, "disagree": 0, "too_close_to_tell": 1}, "on_each_pair's_order": {"agree": 2, "disagree": 0, "too_close_to_tell": 1}, "mean_difference": -0.0267, "mean_absolute_difference_as_percent_of_the_mean_size": 16.0, "mean_absolute_difference_in_changes_between_members_as_percent_of_their_mean_size": 21.8}, "HSE06-D3(BJ) against r²SCAN+rVV10": {"on_each_member's_sign": {"agree": 2, "disagree": 0, "too_close_to_tell": 1}, "on_each_pair's_order": {"agree": 3, "disagree": 0}, "mean_difference": 0.01, "mean_absolute_difference_as_percent_of_the_mean_size": 12.0, "mean_absolute_difference_in_changes_between_members_as_percent_of_their_mean_size": 14.5}}}]}